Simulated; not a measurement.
{"formula": "La3Pt3Zn", "space_group": "Cmcm", "property": "Bader charges", "method": {"name": "r²SCAN, with Bader's analysis of the density", "program": "our DFT code", "known_error": "In our tests on over 100 crystals, our DFT code's and VASP's mean charges of an element differed by 0.01 e in the median, and by about 0.3 e at most, in perchlorates, where our DFT code's match a calculation with all the electrons."}, "notes": ["Sites are numbered by element in the order of the structure's list, and are given only where an element's atoms differ by 0.05 e or more.", "A Bader charge is not an oxidation state: in a salt it's usually smaller, and in an alloy it also counts how the atoms share the space.", "Our own script averages the atoms' charges, and gives any maximum of the density on a bond between two like atoms of a non-metal or metalloid to those atoms.", "Electrons between the atoms, as in an electride, count as an atom's unless the density has a maximum there.", "The values leave out spin–orbit coupling."], "values": {"mean_charges_e": {"La": 1.46, "Pt": -1.49, "Zn": 0.08}, "charges_of_unlike_sites_e": {"Pt1": -1.61, "Pt2": -1.43}, "mean_basin_volumes_Å3": {"La": 22.3, "Pt": 27.4, "Zn": 17.2}}, "structure": {"cell": {"a": 4.271, "b": 10.832, "c": 14.384}, "sites": [["La", "4c", 0, 0.0268, 0.25], ["La", "8f", 0, 0.2959, 0.1059], ["Pt", "4c", 0, 0.7521, 0.25], ["Pt", "8f", 0, 0.4202, 0.5881], ["Zn", "4a", 0, 0, 0]], "relaxed_in": "r²SCAN", "starting_structure": "a guess, made by putting other elements into another crystal's structure, and relaxing or resizing it with learned potentials"}, "ground_state": {"method": "r²SCAN", "program": "our DFT code", "energy_above_hull_meV_per_atom": 61, "magnetic_order": "none"}, "run_times": {"this_property": ["Our DFT code, r²SCAN single point with Bader charges (14 atoms, 288 k-points): 30 s on 16 vCPUs (Intel Xeon)."]}}